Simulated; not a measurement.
{"material": "R3m InSe(0001) on P6₁ In₂Se₃(10-10)", "family": "junctions of semiconductors and insulators", "design": {"substrate": "In2Se3", "film": "InSe R3m", "fit": 1}, "method": "One abrupt interface between two stoichiometric slabs in vacuum, at 0 K, with the film strained to the substrate. Indices are on the axes of each space group's standard setting. Each crystal was relaxed beforehand in r²SCAN+rVV10 in VASP. The learned potential PET-MAD ranked its faces and endings, and with D3 chose the arrangement, and but for magnetic metals and some other magnets set the film's thinning and inner displacements and each slab's far face, which DFT holds as they are. r²SCAN+rVV10 in our DFT code (PAW, 480 eV, dipole correction) relaxed up to 6 Å on each side of the interface, and the same atoms of each slab alone, for up to three pairs of endings. The values are those of the pair with the highest work of separation less the cost of its two cuts, which is the potential's less what the bare slabs gain in DFT. Band edges are those of the unstrained bulk crystals in HSE06, plus any spin–orbit shift from r²SCAN in VASP, lined up by the atoms' potentials in each slab's middle, and followed to the interface along any field there.", "check_against_measurements": {"summary": "The valence offsets were compared with published measurements on 103 pairs, whatever face was measured, and the conduction offsets on 40, many of them derived from measured gaps. They were 0.91 and 0.93 eV off (root mean square). Half of the valence offsets were within 0.38 eV, but 19 missed by over 1 eV, and the worst by 3.9 eV. Sorted afterwards, those with a face that is said to be made neutral by a partly filled plane, or with a warning of a field, did no better than predicting no change, and those with a gap of over 6 eV were about 1.2 eV off. The work and the dipole are unchecked. About a fifth of the library was added after this comparison: most of its magnets, ordered alloys and semimetals, every crystal of over 24 atoms, and those with Pr, Nd or a noble gas.", "properties": {"valence offset": {"bar": "missed, with a mean error in a change of 0.92 eV, against a bar of 0.35 and 1.76 for predicting no change", "least_change_taken_as_resolved": "0.95 eV"}, "conduction offset": {"bar": "missed, with a mean error in a change of 0.70 eV, against a bar of 0.35 and 1.42 for predicting no change", "least_change_taken_as_resolved": "0.95 eV"}}}, "known_limit": "Our DFT code often warns that a k-mesh, which is shifted off Γ, lacks the crystal's symmetry. For 107 bulk crystals with that warning, the HSE06 gaps were within 0.1 eV of VASP's. Its effect on the slabs is untested.", "warnings": ["Only those faces of In₂Se₃ that have small cells were tried, so it may have one of lower energy.", "Nothing tests how far the two crystals would react in time, or whether this interface could be grown. Other faces, endings or oxygen contents can give very different values."], "substrate": {"formula": "In2Se3", "space_group": "P6_1", "lattice_lengths_A": [7.203, 7.203, 19.316], "face": "(10-10)", "cells_in_the_ending": 1, "outer_planes_before_relaxing": "In₂Se₄, In₂Se₂ at 0.4 Å, Se₃ at 2.0 Å, In₄Se at 2.3 Å", "on_the_relaxed_bare_face": "each element's outermost atom lies at a depth of 0.0 Å for Se and 1.0 Å for In", "hse06_gap_eV": 1.86, "r2scan_rvv10_gap_without_spin_orbit_coupling_eV": 1.48, "spin_orbit_coupling_included": true, "bare_ionisation_energy_eV": 6.36, "bare_electron_affinity_eV": 4.5}, "film": {"formula": "InSe", "space_group": "R3m", "lattice_lengths_A": [4.022, 4.022, 25.297], "face": "(0001)", "cells_in_the_ending": 1, "outer_planes_before_relaxing": "Se, In at 1.3 Å", "on_the_relaxed_bare_face": "each element's outermost atom lies at a depth of 0.0 Å for Se and 1.3 Å for In", "note": "The lattice lengths are the unstrained crystal's, and the bare levels the strained film's.", "hse06_gap_eV": 1.12, "r2scan_rvv10_gap_without_spin_orbit_coupling_eV": 0.8, "spin_orbit_coupling_included": true, "bare_ionisation_energy_eV": 5.67, "bare_electron_affinity_eV": 4.54}, "fit": "10 cells of InSe(0001) on 1 of In₂Se₃(10-10), with [10-10] along [1-210], in 139.1 Å² and 240 atoms; the film is strained by +3.4% and −4.0% in the plane and +0.2% along its normal", "values": {"valence_offset_eV": 0.57, "conduction_offset_eV": -0.17, "work_of_separation_J_per_m2": 0.17, "shortest_distance_across_A": 3.62, "interface_dipole_eV": -0.12, "alignment": "straddling (type I), with the lower conduction edge in InSe and the higher valence edge in InSe"}, "standard_errors": {"valence_offset_eV": 0.4, "conduction_offset_eV": 0.4, "interface_dipole_eV": 0.18, "shortest_distance_across_A": 0.34}, "definitions": {"valence_offset_eV": "The film's valence edge less the substrate's.", "conduction_offset_eV": "The film's conduction edge less the substrate's.", "work_of_separation_J_per_m2": "The energy to part the interface into two relaxed slabs, with the film still strained.", "shortest_distance_across_A": "The shortest distance between an atom of the substrate and one of the film.", "interface_dipole_eV": "How far joining raises the film's levels against the substrate's, from where a common vacuum level puts them.", "standard_errors": "Rough allowances for tied endings, a field in a slab, charge in r²SCAN's bands or a semimetal's gap on the k-mesh. They aren't statistical, and leave out the method's own error."}, "search": ["the learned potential PET-MAD, with D3's dispersion, relaxed 32 placings of 2 pairs of endings, and has a work of separation of 0.18 J/m² for this one", "In₂Se₃ ends, before relaxing and in one cell of its face, in In₂Se₄, In₂Se₂ at 0.4 Å, Se₃ at 2.0 Å, In₄Se at 2.3 Å", "InSe ends, before relaxing and in one cell of its face, in Se, In at 1.3 Å"], "other_endings": ["in the same DFT with In₂Se₃ ending in Se₂, In₂Se at 0.5 Å, In₂Se₂ at 2.3 Å, In₂Se₄ at 2.6 Å (the cut goes through a plane of Se₃, and leaves it partly filled, with Se₂), which ranks 0.03 J/m² behind: valence offset −0.23 eV, conduction offset −0.97 eV, dipole −0.48 eV and work of separation 0.17 J/m², with a bare ionisation energy of 5.92 eV for In₂Se₃ and Se–In nearest across (its joined cell's furthest atom, of Se, moved 0.88 Å)", "another pair of endings ties with the first, in this ranking or in the potential's alone, so its values could have come first"], "bonding": "shortest distance across 3.62 Å (Se–Se, the film's atom first); contacts within 1.17 times their covalent radii and 0.7 Å of both atoms' shortest: none", "structure": {"cell_A": [[7.203, 0.0, 0.0], [0.0, 19.316, 0.0], [0.0, 0.0, 64.0]], "symbols": "Se Se Se In Se In In In Se Se Se Se Se In In In In Se Se Se Se Se In In In Se In Se Se Se Se Se Se In Se In In In Se Se Se Se Se In In In In Se Se Se Se Se In In In Se In Se Se Se Se Se Se In Se In In In Se Se Se Se Se In In In In Se Se Se Se Se In In In Se In Se Se Se Se Se Se In Se In In In Se Se Se Se Se In In In In Se Se Se Se Se In In In Se In Se Se Se Se In In Se Se In In Se Se In In Se Se In In Se Se In In Se Se In In Se Se In In Se Se In In Se Se In In Se Se In In Se Se In In Se Se In In Se Se In In Se Se In In Se Se In In Se Se In In Se Se In In Se Se In In Se Se In In Se Se In In Se Se In In Se Se In In Se Se In In Se Se In In Se Se In In Se Se In In Se Se In In Se Se In In Se Se In In Se Se In In Se", "substrate_atoms": 120, "positions_from_the_learned_potential_A": [[2.48, 18.68, 7.94], [4.63, 10.37, 7.79], [2.42, 6.29, 7.8], [2.98, 3.97, 8.46], [5.3, 15.63, 8.09], [4.66, 0.6, 8.53], [4.36, 12.81, 8.51], [2.75, 16.02, 8.63], [5.07, 2.86, 7.53], [2.02, 13.69, 7.93], [5.8, 6.84, 9.7], [1.23, 9.59, 9.89], [1.25, 2.77, 9.94], [1.19, 6.95, 9.97], [5.76, 9.68, 9.97], [1.43, 19.25, 10.34], [6.25, 16.29, 10.34], [6.12, 12.7, 10.46], [5.99, 19.05, 10.49], [1.54, 16.51, 10.91], [5.13, 3.63, 11.9], [2.16, 12.81, 12.08], [4.76, 6.54, 12.07], [2.56, 3.28, 12.18], [2.27, 10.16, 12.19], [2.17, 6.09, 12.23], [4.66, 13.39, 12.39], [4.6, 16.05, 12.34], [2.92, 0.42, 12.41], [4.71, 9.37, 12.39], [6.08, 18.99, 14.16], [0.73, 10.05, 14.27], [6.27, 6.39, 14.29], [6.08, 3.75, 14.31], [1.41, 15.77, 14.33], [1.29, 0.53, 14.4], [1.05, 12.89, 14.48], [6.03, 16.11, 14.55], [1.4, 3.17, 14.56], [5.69, 13.27, 14.73], [2.24, 6.83, 15.99], [4.87, 9.61, 16.17], [4.67, 2.9, 16.28], [4.79, 6.97, 16.35], [2.23, 9.67, 16.37], [4.98, 0.01, 16.51], [2.41, 16.63, 16.54], [2.53, 12.55, 16.61], [2.33, 19.27, 16.71], [4.96, 16.49, 16.89], [1.51, 3.61, 18.15], [5.8, 12.83, 18.33], [1.17, 6.45, 18.33], [6.15, 3.23, 18.4], [5.92, 10.19, 18.48], [5.79, 6.12, 18.55], [1.12, 13.41, 18.57], [0.93, 16.05, 18.6], [6.48, 0.39, 18.61], [1.12, 9.34, 18.72], [2.48, 18.99, 20.4], [4.33, 10.05, 20.51], [2.67, 6.39, 20.52], [2.48, 3.75, 20.55], [5.01, 15.77, 20.57], [4.89, 0.53, 20.64], [4.65, 12.89, 20.72], [2.43, 16.11, 20.79], [5.0, 3.17, 20.79], [2.09, 13.27, 20.96], [5.84, 6.83, 22.22], [1.27, 9.61, 22.41], [1.07, 2.9, 22.51], [1.19, 6.97, 22.58], [5.83, 9.67, 22.61], [1.38, 0.01, 22.75], [6.01, 16.63, 22.77], [6.14, 12.55, 22.84], [5.93, 19.27, 22.95], [1.36, 16.49, 23.13], [5.12, 3.61, 24.39], [2.2, 12.83, 24.56], [4.77, 6.45, 24.57], [2.55, 3.23, 24.64], [2.31, 10.19, 24.72], [2.19, 6.12, 24.79], [4.72, 13.41, 24.81], [4.53, 16.05, 24.83], [2.87, 0.39, 24.85], [4.73, 9.34, 24.96], [6.1, 19.04, 26.79], [0.72, 10.06, 26.74], [6.08, 6.44, 26.86], [6.21, 3.81, 26.67], [1.45, 15.76, 26.87], [1.35, 0.5, 26.94], [1.07, 12.88, 26.95], [6.07, 16.14, 27.03], [1.45, 3.15, 27.06], [5.7, 13.29, 27.22], [1.96, 6.81, 28.21], [4.8, 9.14, 28.71], [4.62, 3.21, 28.6], [4.3, 5.93, 28.77], [2.26, 9.54, 28.79], [5.1, 19.13, 29.23], [2.39, 16.63, 29.13], [2.41, 12.44, 29.18], [2.42, 19.27, 29.24], [5.0, 16.42, 29.42], [1.57, 4.11, 31.12], [5.66, 12.61, 31.37], [0.74, 6.45, 30.52], [6.36, 3.31, 30.66], [6.06, 10.3, 30.51], [5.41, 5.91, 31.11], [0.66, 13.62, 30.65], [1.17, 15.97, 31.28], [6.08, 0.85, 31.35], [1.07, 9.07, 31.15], [4.68, 10.42, 56.47], [5.94, 8.49, 55.19], [5.95, 8.49, 52.4], [1.09, 12.35, 51.13], [5.91, 8.48, 48.02], [7.17, 10.42, 46.74], [7.15, 10.42, 43.96], [5.89, 8.49, 42.68], [7.11, 10.42, 39.57], [1.17, 8.48, 38.3], [4.79, 6.54, 35.49], [7.1, 10.41, 34.29], [4.68, 14.28, 56.47], [5.94, 12.35, 55.19], [5.95, 12.35, 52.4], [1.09, 16.21, 51.13], [5.91, 12.35, 48.02], [7.17, 14.28, 46.74], [7.15, 14.28, 43.96], [5.89, 12.35, 42.68], [7.11, 14.28, 39.57], [1.17, 12.35, 38.32], [4.74, 10.42, 35.52], [7.12, 14.29, 34.29], [1.08, 12.35, 56.47], [2.34, 10.42, 55.19], [2.35, 10.42, 52.4], [4.69, 14.28, 51.13], [2.31, 10.42, 48.02], [3.56, 12.35, 46.74], [3.55, 12.35, 43.96], [2.29, 10.42, 42.68], [3.51, 12.35, 39.57], [4.76, 10.42, 38.3], [1.2, 8.48, 35.52], [3.47, 12.35, 34.24], [4.68, 18.15, 56.47], [5.94, 16.21, 55.19], [5.95, 16.21, 52.4], [1.09, 0.76, 51.13], [5.91, 16.21, 48.02], [7.17, 18.14, 46.74], [7.15, 18.15, 43.96], [5.89, 16.21, 42.68], [7.11, 18.14, 39.57], [1.17, 16.21, 38.3], [4.75, 14.28, 35.51], [7.13, 18.14, 34.22], [1.08, 16.21, 56.47], [2.34, 14.28, 55.19], [2.35, 14.28, 52.4], [4.69, 18.15, 51.13], [2.31, 14.28, 48.02], [3.56, 16.21, 46.74], [3.55, 16.21, 43.96], [2.29, 14.28, 42.68], [3.51, 16.21, 39.57], [4.77, 14.28, 38.3], [1.16, 12.35, 35.55], [3.53, 16.22, 34.22], [4.68, 2.69, 56.47], [5.94, 0.76, 55.19], [5.95, 0.76, 52.4], [1.09, 4.62, 51.13], [5.91, 0.76, 48.02], [7.17, 2.69, 46.74], [7.15, 2.69, 43.96], [5.89, 0.76, 42.68], [7.11, 2.69, 39.57], [1.17, 0.76, 38.29], [4.79, 18.15, 35.49], [7.1, 2.69, 34.27], [1.08, 0.76, 56.47], [2.34, 18.14, 55.19], [2.35, 18.15, 52.4], [4.69, 2.69, 51.13], [2.31, 18.14, 48.02], [3.56, 0.76, 46.74], [3.55, 0.76, 43.96], [2.29, 18.15, 42.68], [3.51, 0.76, 39.57], [4.77, 18.14, 38.29], [1.2, 16.24, 35.51], [3.5, 0.75, 34.21], [4.68, 6.56, 56.47], [5.94, 4.62, 55.19], [5.95, 4.62, 52.4], [1.09, 8.49, 51.13], [5.91, 4.62, 48.02], [7.17, 6.55, 46.74], [7.15, 6.56, 43.96], [5.89, 4.62, 42.68], [7.11, 6.55, 39.57], [1.17, 4.62, 38.29], [4.76, 2.66, 35.51], [7.15, 6.56, 34.24], [1.08, 4.62, 56.47], [2.34, 2.69, 55.19], [2.35, 2.69, 52.4], [4.69, 6.56, 51.13], [2.31, 2.69, 48.02], [3.56, 4.62, 46.74], [3.55, 4.62, 43.96], [2.29, 2.69, 42.68], [3.51, 4.62, 39.57], [4.77, 2.69, 38.3], [1.18, 0.74, 35.5], [3.53, 4.61, 34.22], [1.08, 8.49, 56.47], [2.34, 6.55, 55.19], [2.35, 6.56, 52.4], [4.69, 10.42, 51.13], [2.31, 6.55, 48.02], [3.56, 8.48, 46.74], [3.55, 8.49, 43.96], [2.29, 6.56, 42.68], [3.51, 8.48, 39.57], [4.77, 6.55, 38.29], [1.2, 4.61, 35.5], [3.53, 8.48, 34.2]], "relaxed_positions_A": [[2.48, 18.68, 7.94], [4.63, 10.37, 7.79], [2.42, 6.29, 7.8], [2.98, 3.97, 8.46], [5.3, 15.63, 8.09], [4.66, 0.6, 8.53], [4.36, 12.81, 8.51], [2.75, 16.02, 8.63], [5.07, 2.86, 7.53], [2.02, 13.69, 7.93], [5.8, 6.84, 9.7], [1.23, 9.59, 9.89], [1.25, 2.77, 9.94], [1.19, 6.95, 9.97], [5.76, 9.68, 9.97], [1.43, 19.25, 10.34], [6.25, 16.29, 10.34], [6.12, 12.7, 10.46], [5.99, 19.05, 10.49], [1.54, 16.51, 10.91], [5.13, 3.63, 11.9], [2.16, 12.81, 12.08], [4.76, 6.54, 12.07], [2.56, 3.28, 12.18], [2.27, 10.16, 12.19], [2.17, 6.09, 12.23], [4.66, 13.39, 12.39], [4.6, 16.05, 12.34], [2.92, 0.42, 12.41], [4.71, 9.37, 12.39], [6.08, 18.99, 14.16], [0.73, 10.05, 14.27], [6.27, 6.39, 14.29], [6.08, 3.75, 14.31], [1.41, 15.77, 14.33], [1.29, 0.53, 14.4], [1.05, 12.89, 14.48], [6.03, 16.11, 14.55], [1.4, 3.17, 14.56], [5.69, 13.27, 14.73], [2.24, 6.83, 15.99], [4.87, 9.61, 16.17], [4.67, 2.9, 16.28], [4.79, 6.97, 16.35], [2.23, 9.67, 16.37], [4.98, 0.01, 16.51], [2.41, 16.63, 16.54], [2.53, 12.55, 16.61], [2.33, 19.27, 16.71], [4.96, 16.49, 16.89], [1.51, 3.61, 18.15], [5.8, 12.83, 18.33], [1.17, 6.45, 18.33], [6.15, 3.23, 18.4], [5.92, 10.19, 18.48], [5.79, 6.12, 18.55], [1.12, 13.41, 18.57], [0.93, 16.05, 18.6], [6.48, 0.39, 18.61], [1.12, 9.34, 18.72], [2.48, 18.99, 20.4], [4.33, 10.05, 20.51], [2.67, 6.39, 20.52], [2.48, 3.75, 20.55], [5.01, 15.77, 20.57], [4.89, 0.53, 20.64], [4.65, 12.89, 20.72], [2.43, 16.11, 20.79], [5.0, 3.17, 20.79], [2.09, 13.27, 20.96], [5.84, 6.83, 22.22], [1.27, 9.61, 22.41], [1.07, 2.9, 22.51], [1.19, 6.97, 22.58], [5.83, 9.67, 22.61], [1.38, 0.01, 22.75], [6.01, 16.63, 22.77], [6.14, 12.55, 22.84], [5.93, 19.27, 22.95], [1.36, 16.49, 23.13], [5.12, 3.61, 24.39], [2.2, 12.83, 24.56], [4.77, 6.45, 24.57], [2.55, 3.23, 24.64], [2.31, 10.19, 24.72], [2.19, 6.12, 24.79], [4.72, 13.41, 24.81], [4.53, 16.05, 24.83], [2.87, 0.39, 24.85], [4.73, 9.34, 24.96], [6.09, 19.04, 26.79], [0.71, 10.06, 26.74], [6.08, 6.43, 26.85], [6.21, 3.8, 26.68], [1.44, 15.76, 26.87], [1.35, 0.49, 26.94], [1.06, 12.87, 26.95], [6.05, 16.15, 27.04], [1.46, 3.15, 27.06], [5.69, 13.28, 27.22], [1.96, 6.81, 28.21], [4.8, 9.13, 28.73], [4.63, 3.21, 28.61], [4.3, 5.94, 28.77], [2.26, 9.55, 28.79], [5.09, 19.13, 29.23], [2.39, 16.62, 29.12], [2.41, 12.45, 29.17], [2.41, 19.27, 29.24], [5.0, 16.41, 29.43], [1.58, 4.1, 31.1], [5.67, 12.6, 31.36], [0.74, 6.44, 30.51], [6.37, 3.3, 30.67], [6.09, 10.29, 30.5], [5.41, 5.91, 31.11], [0.66, 13.62, 30.65], [1.14, 15.98, 31.26], [6.1, 0.84, 31.33], [1.09, 9.07, 31.15], [4.69, 10.42, 56.47], [5.95, 8.49, 55.2], [5.95, 8.49, 52.41], [1.09, 12.35, 51.13], [5.91, 8.49, 48.02], [7.17, 10.42, 46.75], [7.15, 10.42, 43.96], [5.89, 8.49, 42.69], [7.11, 10.42, 39.57], [1.17, 8.48, 38.31], [4.79, 6.55, 35.5], [7.09, 10.42, 34.3], [4.69, 14.28, 56.47], [5.95, 12.35, 55.2], [5.95, 12.35, 52.41], [1.09, 16.22, 51.13], [5.91, 12.35, 48.02], [7.17, 14.28, 46.75], [7.15, 14.28, 43.96], [5.89, 12.35, 42.69], [7.11, 14.28, 39.57], [1.17, 12.35, 38.32], [4.73, 10.43, 35.53], [7.12, 14.3, 34.29], [1.08, 12.35, 56.47], [2.34, 10.42, 55.2], [2.35, 10.42, 52.41], [4.69, 14.29, 51.13], [2.31, 10.42, 48.02], [3.57, 12.35, 46.75], [3.55, 12.35, 43.96], [2.29, 10.42, 42.69], [3.51, 12.35, 39.57], [4.76, 10.42, 38.31], [1.2, 8.49, 35.53], [3.46, 12.35, 34.24], [4.69, 18.15, 56.47], [5.95, 16.21, 55.2], [5.95, 16.22, 52.41], [1.09, 0.76, 51.13], [5.91, 16.21, 48.02], [7.17, 18.14, 46.75], [7.15, 18.15, 43.96], [5.89, 16.22, 42.69], [7.11, 18.15, 39.57], [1.17, 16.22, 38.3], [4.75, 14.29, 35.51], [7.13, 18.14, 34.23], [1.08, 16.22, 56.47], [2.34, 14.28, 55.2], [2.35, 14.28, 52.41], [4.69, 18.15, 51.13], [2.31, 14.28, 48.02], [3.57, 16.21, 46.75], [3.55, 16.22, 43.96], [2.29, 14.29, 42.69], [3.51, 16.21, 39.57], [4.77, 14.28, 38.3], [1.15, 12.36, 35.55], [3.53, 16.22, 34.22], [4.69, 2.69, 56.47], [5.95, 0.76, 55.2], [5.95, 0.76, 52.41], [1.09, 4.63, 51.13], [5.91, 0.76, 48.02], [7.17, 2.69, 46.75], [7.15, 2.7, 43.96], [5.89, 0.76, 42.69], [7.11, 2.69, 39.57], [1.17, 0.76, 38.3], [4.78, 18.16, 35.5], [7.1, 2.7, 34.27], [1.08, 0.76, 56.47], [2.34, 18.15, 55.2], [2.35, 18.15, 52.41], [4.69, 2.7, 51.13], [2.31, 18.15, 48.02], [3.57, 0.76, 46.75], [3.55, 0.76, 43.96], [2.29, 18.15, 42.69], [3.51, 0.76, 39.57], [4.77, 18.15, 38.29], [1.2, 16.24, 35.52], [3.5, 0.76, 34.22], [4.69, 6.56, 56.47], [5.95, 4.62, 55.2], [5.95, 4.63, 52.41], [1.09, 8.49, 51.13], [5.91, 4.62, 48.02], [7.17, 6.56, 46.75], [7.15, 6.56, 43.96], [5.89, 4.63, 42.69], [7.11, 6.56, 39.57], [1.17, 4.62, 38.3], [4.76, 2.67, 35.52], [7.15, 6.56, 34.25], [1.08, 4.63, 56.47], [2.34, 2.69, 55.2], [2.35, 2.7, 52.41], [4.69, 6.56, 51.13], [2.31, 2.69, 48.02], [3.57, 4.62, 46.75], [3.55, 4.63, 43.96], [2.29, 2.7, 42.69], [3.51, 4.62, 39.57], [4.77, 2.69, 38.3], [1.18, 0.75, 35.51], [3.54, 4.62, 34.23], [1.08, 8.49, 56.47], [2.34, 6.56, 55.2], [2.35, 6.56, 52.41], [4.69, 10.42, 51.13], [2.31, 6.56, 48.02], [3.57, 8.49, 46.75], [3.55, 8.49, 43.96], [2.29, 6.56, 42.69], [3.51, 8.49, 39.57], [4.77, 6.55, 38.3], [1.2, 4.61, 35.51], [3.53, 8.49, 34.21]], "largest_force_eV_per_A": 0.015}, "run_times": ["structure search with the learned potential PET-MAD and D3 (240 atoms): 520 s on 16 vCPUs (AMD EPYC).", "r²SCAN+rVV10 potentials and edges of a bulk crystal in our DFT code, 2 runs (4 to 30 atoms): 8 to 32 s each on 16 vCPUs (AMD EPYC, Intel Xeon).", "HSE06 band edges of a bulk crystal in our DFT code (30 atoms): 81 s on 60 vCPUs (Intel Xeon).", "HSE06 band edges of a bulk crystal in our DFT code (4 atoms): 13 s on 16 vCPUs (AMD EPYC).", "r²SCAN+rVV10 relaxation of a slab in our DFT code, 5 runs (120 to 240 atoms): 134 to 1,184 s each on 16 vCPUs (AMD EPYC, Intel Xeon).", "r²SCAN+rVV10 single point of a slab in our DFT code, 2 runs (240 atoms): 516 to 620 s each on 60 vCPUs (AMD EPYC).", "r²SCAN+rVV10 single point of a slab in our DFT code, 3 runs (120 atoms): 248 to 361 s each on 16 vCPUs (AMD EPYC, Intel Xeon)."]}